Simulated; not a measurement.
{"formula": "Fr3Sb2Br9", "space_group": "P-3m1", "property": "effective masses", "method": {"name": "r²SCAN+rVV10 without spin–orbit coupling or phonons, as the bare bands' conductivity masses, averaged over each edge's carriers at 300 K", "program": "The DFT code and BoltzTraP2 26.3.1", "known_error": "In our tests against HSE06 with spin–orbit coupling, r²SCAN's mean masses were 8% off for the electrons of 12 semiconductors and 13% off for the holes of nine, which were mostly too light."}, "notes": ["A carrier's mass is the harmonic mean over directions.", "The distance to the next band is the least at one k-point, among the states within 0.1 eV of the edge.", "Spin–orbit coupling on its heavy atoms can change the masses markedly.", "The remaining notes are on the crystal's structure and ground state.", "Nearly all the compounds of Fr from which the hull is built are copies of like elements' compounds, so a missing competing phase is likelier than usual.", "The gap of a halide in r²SCAN+rVV10 is typically 25 to 35% too narrow, by our tests.", "With spin–orbit coupling a gap in r²SCAN+rVV10 is usually too narrow, so it needn't be nearer the real one than the gap without."], "caution": "Some of these results are doubtful; see the notes after them.", "structure": {"cell": {"a": 7.884, "c": 9.717}, "sites": [["Fr", "1a", 0, 0, 0], ["Fr", "2d", "1/3", "2/3", 0.33], ["Sb", "2d", "1/3", "2/3", 0.8099], ["Br", "3e", 0.5, 0, 0], ["Br", "6i", 0.1688, 0.8312, 0.6616]], "relaxed_in": "r²SCAN+rVV10", "starting_structure": "a guess, made by putting other elements into another crystal's structure, with its cell estimated from like compounds, by learned potentials and a fit to DFT's volumes"}, "values": {"electron_mass_mₑ": 0.45, "electron_masses_by_direction_mₑ": {"in the ab plane": 0.46, "along c": 0.44}, "electron_density_of_states_mass_mₑ": 0.97, "effective_density_of_conduction_states_at_300_K_per_cm3": 2.4e+19, "conduction_bottom_at": "Γ", "distance_to_the_next_conduction_band_eV": 0.17, "hole_mass_mₑ": 0.91, "hole_masses_by_direction_mₑ": {"in the ab plane": 2.0, "along c": 0.43}, "hole_density_of_states_mass_mₑ": 1.7, "effective_density_of_valence_states_at_300_K_per_cm3": 5.5e+19, "valence_top_at": "Γ", "distance_to_the_next_valence_band_eV": 1.28}, "ground_state": {"method": "r²SCAN+rVV10", "program": "dft", "energy_above_hull_meV_per_atom": 0, "magnetic_order": "none"}, "notes_on_the_results": {"notes": ["With spin–orbit coupling the conduction bottom is at A, so the electrons' masses may differ from these."]}, "run_times": {"this_property": ["r²SCAN+rVV10 single point with band energies, 5 runs (14 atoms, 18 k-points): from 15 s (bands at 20 k-points) to 75 s (bands at 111 k-points) on 16 vCPUs (Intel Xeon), summing to 4.9 min.", "BoltzTraP2, band interpolation and Boltzmann transport (14 atoms, 4 bands, 331 irreducible k-points): 3 s on 4 vCPUs (Intel Xeon).", "Together these used 78 vCPU-minutes."]}}